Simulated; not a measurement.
{"formula": "PaP2S6", "space_group": "P4_2/m", "property": "effective masses", "method": {"name": "r²SCAN+rVV10 without spin–orbit coupling or phonons, as the bare bands' conductivity masses, averaged over each edge's carriers at 300 K", "program": "The DFT code and BoltzTraP2 26.3.1"}, "notes": ["A carrier's mass is the harmonic mean over directions.", "The distance to the next band is the least at one k-point, among the states within 0.1 eV of the edge.", "A density-of-states mass is that of one band with both spins which would hold as many carriers.", "The moments are held in their order, which a real crystal may have lost at 300 K. Another order, even of nearly the same energy, can halve or double a heavy mass.", "Values are capped at 50 mₑ. A heavier mass is only rough, and the interpolation's noise can make it far too light.", "In reality an actinide's 5f bands are much changed by spin–orbit coupling and by correlation, which are left out, so the figures for any edge that is made of them are only a rough guide.", "The remaining notes are on the crystal's structure and ground state.", "Few compounds of Pa have been made, so a missing competing phase is likelier than usual.", "A partly filled 5f shell has several states in r²SCAN, and a calculation can end in one that is up to 0.1 eV per atom above the lowest, with another gap and another ranking of the magnetic orders.", "r²SCAN puts the filled 5f levels of protactinium too high and the empty ones too low, so the real gap may be much wider than r²SCAN's.", "With spin–orbit coupling a gap in r²SCAN+rVV10 is usually too narrow, so it needn't be nearer the real one than the gap without.", "r²SCAN+rVV10 can choose the wrong magnetic order, or give one to a crystal that really has none."], "caution": "Some of these results are doubtful; see the notes after them.", "structure": {"cell": {"a": 6.866, "c": 9.795}, "sites": [["Pa", "2e", 0, 0, 0.25], ["P", "4j", 0.0623, 0.3489, 0], ["S", "4j", 0.1788, 0.8267, 0], ["S", "8k", 0.2193, 0.3225, 0.1723]], "relaxed_in": "r²SCAN+rVV10", "starting_structure": "a guess, made by putting other elements into another crystal's structure, and relaxing or resizing it with learned potentials"}, "values": {"electron_mass_mₑ": 4.6, "electron_masses_by_direction_mₑ": {"in the ab plane": 3.1, "along c": "over 50"}, "electron_density_of_states_mass_mₑ": 9.0, "effective_density_of_conduction_states_at_300_K_per_cm3": 6.8e+20, "conduction_bottom_at": "Z", "distance_to_the_next_conduction_band_of_its_spin_eV": 0.0, "distance_to_the_conduction_bottom_of_the_other_spin_eV": 0.41, "hole_mass_mₑ": 6.1, "hole_masses_by_direction_mₑ": {"in the ab plane": 6.0, "along c": 6.4}, "hole_density_of_states_mass_mₑ": 2.6, "effective_density_of_valence_states_at_300_K_per_cm3": 1.1e+20, "valence_top_at": "Γ", "distance_to_the_next_valence_band_of_its_spin_eV": 0.02, "distance_to_the_valence_top_of_the_other_spin_eV": 1.71}, "ground_state": {"method": "r²SCAN+rVV10", "program": "dft", "energy_above_hull_meV_per_atom": 0, "magnetic_order": "ferromagnetic", "kind_of_order_is_decided_in_this_method": false}, "notes_on_the_results": {"notes": ["Electrons, whose edge lies at Z: 3.06 mₑ in the ab plane and 240 along c, with a harmonic mean of 4.56. Their density-of-states mass, that of one band with both spins which would hold as many carriers as all their valleys do, is 9.05 mₑ. Two bands of one spin meet at the edge, to within 5 meV. The other spin's edge lies about 0.41 eV higher.", "HSE06 puts the conduction bottom at Γ, so the electrons' masses may differ from these.", "The gap of these bands, 0.58 eV, is well under HSE06's, 2.34, so their edges may be other states than the real ones, or have other shapes.", "The remaining notes are on the crystal's structure and ground state.", "The ground state's moments on protactinium are the spins alone, without the orbital moments that spin–orbit coupling brings. The real moments on protactinium, and their order, may be quite different, or they may vanish.", "The magnetic order is undecided, since the lowest states are too close to rank with confidence.", "The gap depends on the order: in r²SCAN+rVV10 and on the same k-points, another state, with opposed spins and no net moment, has a gap that is 0.06 eV wider."], "on_the_method": {"known_error": "We have no test on magnets or on bands as narrow as its electrons' and holes', whose masses depend strongly on the functional, and whose real carriers often hop as small polarons."}}, "run_times": {"this_property": ["r²SCAN+rVV10 single point with band energies, 6 runs (18 atoms, 100 k-points, spin-polarised): from 7 s (bands at 1 k-point) to 80 s (bands at 320 k-points) on 16 vCPUs, summing to 3.4 min.", "BoltzTraP2, band interpolation and Boltzmann transport (18 atoms, 10 bands, 389 irreducible k-points): 6 s on 4 vCPUs (AMD EPYC).", "Together these used 54 vCPU-minutes."]}}